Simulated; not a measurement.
{"formula": "Ba2La2Sb2O", "space_group": "I4/mmm", "property": "Bader charges", "method": {"name": "r²SCAN+rVV10, with Bader's analysis of the density", "program": "our DFT code", "known_error": "In our tests on over 100 crystals, our DFT code's and VASP's mean charges of an element differed by 0.01 e in the median, and by about 0.3 e at most, in perchlorates, where our DFT code's match a calculation with all the electrons."}, "notes": ["A Bader charge is not an oxidation state: in a salt it's usually smaller, and in an alloy it also counts how the atoms share the space.", "Our own script averages the atoms' charges, and gives any maximum of the density on a bond between two like atoms of a non-metal or metalloid to those atoms.", "Electrons between the atoms, as in an electride, count as an atom's unless the density has a maximum there.", "The values leave out spin–orbit coupling."], "caution": "The crystal's structure or ground state is in some doubt; see the notes after the results.", "values": {"mean_charges_e": {"Ba": 1.22, "La": 1.38, "Sb": -1.89, "O": -1.43}, "mean_basin_volumes_Å3": {"Ba": 31.7, "La": 23.7, "Sb": 50.2, "O": 14.9}}, "structure": {"cell": {"a": 4.927, "c": 18.624}, "sites": [["Ba", "4e", 0, 0, 0.1758], ["La", "4c", 0, 0.5, 0], ["Sb", "4e", 0, 0, 0.3712], ["O", "2a", 0, 0, 0]], "relaxed_in": "r²SCAN+rVV10", "starting_structure": "a guess, made by putting other elements into another crystal's structure, and relaxing or resizing it with learned potentials"}, "ground_state": {"method": "r²SCAN+rVV10", "program": "our DFT code", "energy_above_hull_meV_per_atom": 18, "magnetic_order": "ferromagnetic", "kind_of_order_is_decided_in_this_method": false}, "notes_on_the_results": {"notes": ["The remaining notes are on the crystal's structure and ground state.", "DFT often gives a metal weak moments that the real one lacks, so this one's may not be real."]}, "run_times": {"this_property": ["Our DFT code, r²SCAN+rVV10 single point with Bader charges (7 atoms, 392 k-points, spin-polarised): 29 s on 16 vCPUs (AMD EPYC)."]}}